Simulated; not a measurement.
{"series": "Local modes of Al_Hf–N_O in Hf₀.₅Zr₀.₅O₂ in hafnia's polar orthorhombic form, with Hf and Zr in alternate (001) planes, by charge", "what_changes": "the charge", "about": "These values are gathered from the members' own records, and the series may have further members that aren't given here. A pair of members is compared in the methods that have both. The methods disagree on it if two put it in opposite orders, each by more than any stated margin, and it's otherwise too close to tell if one is within that margin. Signs are counted likewise. A percentage is null where the mean size is within the margin. Agreement between methods doesn't show that they're right.", "quantities": [{"quantity": "the harmonic wavenumber of the highest local vibrational mode of the defect's light atoms and their neighbours, in cm⁻¹", "methods_and_checks": ["Plane-wave PAW DFT in VASP, by finite displacements, in cells of 64 to 224 sites. Each method relaxes the defect itself, on one fixed lattice. A mode counts as local only outside the host's phonon bands, so a defect with none may still vibrate faster than one whose mode lies in a gap between them. Another method's value is for the mode that is highest in r²SCAN, though it may not be that method's own highest. It's r²SCAN's value times their ratio, which may be from a smaller cell or fewer k-points. A small v is a vacancy. For modes of heavier atoms, r²SCAN passed a check against 45 measured lines in semiconductors, with none in an oxide. It found no mode for one. Its harmonic values of the rest were 2.0% off on average and 9% at worst, and its changes between defects in one host were 8% off, with the right sign in 269 of the 270 that were over 3%. HSE06 was about 2% off, and PBEsol and RPBE 3 to 4% too low."], "members": [{"member": "+1", "note": "In r²SCAN it lies 19% above the host's phonon bands. The light atom with the largest share is N (48%), which is nearest to O at 1.42 Å and Al at 1.92 Å.", "r²SCAN": 929.0, "HSE06": 1008.0, "PBEsol": 951.0, "RPBE": 913.0}, {"member": "+3", "note": "In r²SCAN it lies 49% above the host's phonon bands. The light atom with the largest share is N (58%), which is nearest to O at 1.34 Å and O at 1.35 Å.", "r²SCAN": 1171.0, "HSE06": 1247.0, "PBEsol": 1148.0, "RPBE": 1122.0}], "agreement": {"margin": 10.0, "all methods": {"on_each_member's_sign": {"agree": 2, "disagree": 0}, "on_each_pair's_order": {"agree": 1, "disagree": 0}}, "HSE06 against r²SCAN": {"on_each_member's_sign": {"agree": 2, "disagree": 0}, "on_each_pair's_order": {"agree": 1, "disagree": 0}, "mean_difference": 77.5, "mean_absolute_difference_as_percent_of_the_mean_size": 7.4, "mean_absolute_difference_in_changes_between_members_as_percent_of_their_mean_size": 1.2}, "PBEsol against r²SCAN": {"on_each_member's_sign": {"agree": 2, "disagree": 0}, "on_each_pair's_order": {"agree": 1, "disagree": 0}, "mean_difference": -0.5, "mean_absolute_difference_as_percent_of_the_mean_size": 2.1, "mean_absolute_difference_in_changes_between_members_as_percent_of_their_mean_size": 18.6}, "RPBE against r²SCAN": {"on_each_member's_sign": {"agree": 2, "disagree": 0}, "on_each_pair's_order": {"agree": 1, "disagree": 0}, "mean_difference": -32.5, "mean_absolute_difference_as_percent_of_the_mean_size": 3.1, "mean_absolute_difference_in_changes_between_members_as_percent_of_their_mean_size": 13.6}}}]}